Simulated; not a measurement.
{"property": "segregation of a dopant, solute or vacancy to a planar fault", "host": "SiC", "host_structure": "zinc-blende", "fault": "coherent twin boundary on (1 1 1)", "guest": "As on a site of Si, at a charge of +1", "series": ["Guests on sites of Si at the coherent twin boundary on (1 1 1) in zinc-blende SiC"], "definition": "A segregation energy is that of the cell with the guest at a site, less that with it at the reference, 8.5 Å from the fault's middle. A negative one means that the fault binds the guest. The twin is a rotated one, which keeps the crystal's polarity. The cell has a uniform background of opposite charge, and no free carriers. The record is for this charge alone, which needn't be the stable one. The fault is polar: in r²SCAN an electron's potential energy steps by +0.128 eV across it, as the height rises towards the cation face. So a positive guest lies 0.128 eV higher anywhere below the fault, until free carriers screen the step. Its energies are shifted to count from the crystal on the other side, with the repeated cell's own field taken out. Every method takes r²SCAN's step, so they agree more than they otherwise would.", "method": "r²SCAN, with plane waves and PAW, in a fixed periodic cell of 336 sites, in which the faults lie 18 Å apart and the guest 10.7 Å from its images. The learned potential PET-MAD, which knows no charge, relaxed 24 starts, with the guest or its neighbours pushed off each site. r²SCAN relaxed every atom, from each ideal site, shaken and without symmetry. The plane waves faded out smoothly about a cutoff of 390 eV, with Gaussian smearing of 0.01 eV, and energies are taken to zero width. The k-mesh was 2×2×1, shifted off Γ. The DFT code's search for lower electronic states ran on each final structure, and included magnetic ones. HSE06 and PBEsol repeated the main sites as single points on r²SCAN's structures, at 390 and 390 eV. The structures were scaled by 1.000 for PBEsol, which brings the pure host to that functional's own volume. There is no spin–orbit coupling, and no vibration or temperature. Neighbours are listed out to 2.30 Å, or to 1.22 times the nearest one's distance if that is more.", "known_errors": "No segregation energy has been checked against a measurement. Wider or longer cells moved ten guests' energies by 0.003 eV (3%) on average, and at most by 0.019. A search with about three times the starts, and harder shakes, changed one of 32 cases drawn at random by over 0.01 eV: an interstitial H, by 0.08. None of those guests had a lone pair.", "segregation_energy_on_the_site_nearest_the_fault's_middle_eV": {"r2SCAN": 0.11, "HSE06": 0.114, "PBEsol": 0.112}, "agreement": "The methods agree on the sign. They span 0.004, or 4% of their mean size.", "lowest_site_near_the_fault": {"height_ang": 4.09, "segregation_energy_eV": {"r2SCAN": 0.0, "HSE06": -0.002, "PBEsol": 0.002}}, "sites": [{"height_ang": -0.95, "segregation_energy_eV": {"r2SCAN": 0.11, "HSE06": 0.114, "PBEsol": 0.112}, "r2SCAN": {"without_the_guest": {"stacking": "hexagonal", "neighbours_ang": "3 C at 1.888, 1 C at 1.893", "bader_charge_e": 2.88}, "neighbours_ang": "3 C at 1.929, 1 C at 1.935", "move_off_the_site_ang": 0.0, "bader_charge_e": 1.36, "gap_on_a_mesh_that_misses_the_band_edges_eV": 1.97}}, {"height_ang": 1.57, "segregation_energy_eV": {"r2SCAN": 0.04, "HSE06": 0.038, "PBEsol": 0.04}, "r2SCAN": {"without_the_guest": {"stacking": "cubic", "neighbours_ang": "4 C at 1.885", "bader_charge_e": 2.9}, "neighbours_ang": "4 C at 1.924", "move_off_the_site_ang": 0.01, "bader_charge_e": 1.4, "gap_on_a_mesh_that_misses_the_band_edges_eV": 2.0}}, {"height_ang": -3.47, "segregation_energy_eV": {"r2SCAN": 0.133}, "r2SCAN": {"without_the_guest": {"stacking": "cubic", "neighbours_ang": "4 C at 1.886", "bader_charge_e": 2.89}, "neighbours_ang": "4 C at 1.927", "move_off_the_site_ang": 0.0, "bader_charge_e": 1.38, "gap_on_a_mesh_that_misses_the_band_edges_eV": 1.89}}, {"height_ang": 4.09, "segregation_energy_eV": {"r2SCAN": 0.0, "HSE06": -0.002, "PBEsol": 0.002}, "r2SCAN": {"without_the_guest": {"stacking": "cubic", "neighbours_ang": "4 C at 1.886", "bader_charge_e": 2.89}, "neighbours_ang": "4 C at 1.928", "move_off_the_site_ang": 0.0, "bader_charge_e": 1.38, "gap_on_a_mesh_that_misses_the_band_edges_eV": 1.9}}, {"height_ang": 6.6, "segregation_energy_eV": {"r2SCAN": 0.0}, "r2SCAN": {"without_the_guest": {"stacking": "cubic", "neighbours_ang": "4 C at 1.886", "bader_charge_e": 2.89}, "neighbours_ang": "4 C at 1.928", "move_off_the_site_ang": 0.0, "bader_charge_e": 1.38, "gap_on_a_mesh_that_misses_the_band_edges_eV": 1.85}}, {"height_ang": -8.5, "role": "the reference", "stands_at_eV": 0.128, "r2SCAN": {"without_the_guest": {"stacking": "cubic", "neighbours_ang": "4 C at 1.886", "bader_charge_e": 2.89}, "neighbours_ang": "4 C at 1.928", "move_off_the_site_ang": 0.0, "bader_charge_e": 1.38, "gap_on_a_mesh_that_misses_the_band_edges_eV": 1.84}}], "clean_fault_r2SCAN": {"energy_mJ_per_m2": -2.4, "expansion_along_the_normal_ang": 0.007, "volume_for_each_site_ang3": 10.34}, "perfect_crystal_r2SCAN": {"space_group": "F-43m (216)", "unstrained_cell_to_which_the_indices_refer": {"a_ang": 4.356, "b_ang": 4.356, "c_ang": 4.356, "alpha": 90.0, "beta": 90.0, "gamma": 90.0}, "bulk_modulus_at_fixed_shape_and_sites_GPa": 227, "unstrained_gap_eV": 1.72}, "structures_r2SCAN": {"about": "The atoms are those nearest the guest, in Å from it, with z along the fault's normal.", "cell_ang": [[9.241, -5.336, 0.0], [0.0, 10.671, 0.0], [0.0, 0.0, 35.227]], "at_a_height_of_-0.95_ang": ["As 0.000 0.000 0.000", "C 1.573 0.909 -0.648", "C 0.000 -1.817 -0.648", "C -1.573 0.908 -0.648", "C 0.000 0.000 1.935", "Si 1.545 2.696 0.009", "Si 3.107 -0.010 0.009", "Si -1.562 -2.686 0.009", "Si 1.562 -2.686 0.009", "Si -3.107 -0.010 0.009", "Si -1.545 2.696 0.009", "Si 1.545 0.892 -2.556", "Si 0.000 -1.784 -2.556", "Si -0.001 -1.805 2.542", "Si -1.545 0.892 -2.556", "Si 1.563 0.903 2.542", "Si -1.564 0.903 2.542"], "at_the_reference": ["As 0.000 0.000 0.000", "C 1.573 0.908 -0.644", "C 0.000 0.000 1.928", "C 0.000 -1.817 -0.644", "C -1.573 0.909 -0.644", "Si 1.544 2.697 0.008", "Si 3.108 -0.011 0.008", "Si -1.563 -2.686 0.008", "Si 1.563 -2.686 0.008", "Si -3.108 -0.011 0.008", "Si -1.544 2.697 0.008", "Si -1.564 -0.903 2.536", "Si 1.563 -0.903 2.536", "Si 0.000 1.805 2.536", "Si 1.545 0.892 -2.553", "Si 0.000 -1.784 -2.552", "Si -1.545 0.892 -2.553"]}, "run_times": ["r²SCAN relaxation of the perfect crystal, in the DFT code (2 atoms): 8 s on 8 vCPUs (AMD EPYC).", "r²SCAN relaxation of a fault, with single points of it and of the perfect crystal, in the DFT code, 2 runs (28 to 56 atoms): 40 to 128 s each on 16 vCPUs (AMD EPYC).", "a search of a guest's sites and forms on the learned potential PET-MAD (336 atoms): 188 s on 16 vCPUs (AMD EPYC).", "r²SCAN runs of the wide cell without a guest, in the DFT code, 2 runs (336 atoms): 36 to 84 s each on 16 vCPUs (AMD EPYC, AMD EPYC 9755).", "r²SCAN relaxation and single point of a guest at one site, in the DFT code, 6 runs (336 atoms): 270 to 400 s each on 16 vCPUs (AMD EPYC, Intel Xeon).", "HSE06 single points on r²SCAN's structures, in the DFT code (336 atoms): 3,844 s on 32 vCPUs (AMD EPYC 9755).", "PBEsol search for the perfect crystal's volume, in the DFT code (2 atoms): 3 s on 8 vCPUs (AMD EPYC).", "PBEsol single points on r²SCAN's structures, in the DFT code, 4 runs (336 atoms): 164 to 297 s each on 16 vCPUs (Intel Xeon 6975P-C, Intel Xeon Platinum 8488C)."]}